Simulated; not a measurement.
{"formula": "Gd5O4(TeO3)2Cl3", "space_group": "C2/m", "property": "Bader charges", "method": {"name": "r²SCAN, with Bader's analysis of the density", "program": "our DFT code", "known_error": "In our tests on over 100 crystals, our DFT code's and VASP's mean charges of an element differed by 0.01 e in the median, and by about 0.3 e at most, in perchlorates, where our DFT code's match a calculation with all the electrons."}, "notes": ["Sites are numbered by element in the order of the structure's list, and are given only where an element's atoms differ by 0.05 e or more.", "A Bader charge is not an oxidation state: in a salt it's usually smaller, and in an alloy it also counts how the atoms share the space.", "Our own script averages the atoms' charges, and gives any maximum of the density on a bond between two like atoms of a non-metal or metalloid to those atoms.", "The values leave out spin–orbit coupling.", "The remaining notes are on the crystal's structure and ground state.", "The gap in r²SCAN is typically 20 to 30% too narrow, by our tests.", "r²SCAN can choose the wrong magnetic order, or give one to a crystal that really has none."], "caution": "The crystal's structure or ground state is in some doubt; see the notes after the results.", "values": {"mean_charges_e": {"Gd": 2.18, "Te": 2.37, "Cl": -0.77, "O": -1.33}, "charges_of_unlike_sites_e": {"O1": -1.28, "O2": -1.32, "O3": -1.37}, "mean_basin_volumes_Å3": {"Gd": 14.9, "Te": 18.8, "Cl": 30.7, "O": 14.3}}, "structure": {"cell": {"a": 12.369, "b": 5.574, "c": 10.068, "beta": 89.74}, "sites": [["Gd", "2a", 0, 0, 0], ["Gd", "4i", 0.2897, 0, 0.1023], ["Gd", "4i", 0.4018, 0, 0.7732], ["Te", "4i", 0.0883, 0, 0.6713], ["Cl", "2d", 0, 0.5, 0.5], ["Cl", "4i", 0.1623, 0, 0.3451], ["O", "4i", 0.2322, 0, 0.7132], ["O", "8j", 0.0555, 0.2436, 0.798], ["O", "8j", 0.1448, 0.2535, 0.0573]], "relaxed_in": "r²SCAN", "starting_structure": "a guess, made by putting other elements into another crystal's structure, and relaxing or resizing it with learned potentials"}, "ground_state": {"method": "r²SCAN", "program": "our DFT code", "energy_above_hull_meV_per_atom": 0, "magnetic_order": "antiferromagnetic", "kind_of_order_is_decided_in_this_method": false}, "notes_on_the_results": {"notes": ["The remaining notes are on the crystal's structure and ground state.", "The magnetic order is undecided, since the lowest states are too close to rank with confidence."]}, "run_times": {"this_property": ["Our DFT code, r²SCAN single point with Bader charges (40 atoms, 60 k-points, spin-polarised): 2.3 min on 16 vCPUs (Intel Xeon)."]}}